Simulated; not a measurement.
{"material": "P-3m1 La₂O₃(0001) on P4/nmm AgLaOS(001)", "family": "junctions of semiconductors and insulators", "design": {"substrate": "AgLaOS", "film": "La2O3", "fit": 1}, "method": "One abrupt interface between two stoichiometric slabs in vacuum, at 0 K, with the film strained to the substrate. Indices are on the axes of each space group's standard setting. Each crystal was relaxed beforehand in r²SCAN+rVV10 in VASP. The learned potential PET-MAD ranked its faces and endings, and with D3 chose the arrangement, and but for magnetic metals and some other magnets set the film's thinning and inner displacements and each slab's far face, which DFT holds as they are. r²SCAN+rVV10 in our DFT code (PAW, 480 eV, dipole correction) relaxed up to 6 Å on each side of the interface, and the same atoms of each slab alone, for up to three pairs of endings. The values are those of the pair with the highest work of separation less the cost of its two cuts, which is the potential's less what the bare slabs gain in DFT. Band edges are those of the unstrained bulk crystals in HSE06, plus any spin–orbit shift from r²SCAN in VASP, lined up by the atoms' potentials in each slab's middle, and followed to the interface along any field there.", "check_against_measurements": {"summary": "The valence offsets were compared with published measurements on 103 pairs, whatever face was measured, and the conduction offsets on 40, many of them derived from measured gaps. They were 0.91 and 0.93 eV off (root mean square). Half of the valence offsets were within 0.38 eV, but 19 missed by over 1 eV, and the worst by 3.9 eV. Sorted afterwards, those with a face that is said to be made neutral by a partly filled plane, or with a warning of a field, did no better than predicting no change, and those with a gap of over 6 eV were about 1.2 eV off. The work and the dipole are unchecked. About a fifth of the library was added after this comparison: most of its magnets, ordered alloys and semimetals, every crystal of over 24 atoms, and those with Pr, Nd or a noble gas.", "properties": {"valence offset": {"bar": "missed, with a mean error in a change of 0.92 eV, against a bar of 0.35 and 1.76 for predicting no change", "least_change_taken_as_resolved": "0.95 eV"}, "conduction offset": {"bar": "missed, with a mean error in a change of 0.70 eV, against a bar of 0.35 and 1.42 for predicting no change", "least_change_taken_as_resolved": "0.95 eV"}}}, "warnings": ["Nothing tests how far the two crystals would react in time, or whether this interface could be grown. Other faces, endings or oxygen contents can give very different values."], "caution": "Some of these results are doubtful; see the notes after them.", "substrate": {"formula": "AgLaOS", "space_group": "P4/nmm", "lattice_lengths_A": [4.052, 4.052, 9.009], "face": "(001)", "cells_in_the_ending": 1, "outer_planes_before_relaxing": "Ag, S at 1.7 Å (the cut goes through a plane of Ag₂, and leaves it partly filled, with Ag)", "on_the_relaxed_bare_face": "each element's outermost atom lies at a depth of 0.0 Å for Ag, 0.4 Å for S, 2.7 Å for La and 3.9 Å for O", "hse06_gap_eV": 2.39, "r2scan_rvv10_gap_without_spin_orbit_coupling_eV": 1.77, "spin_orbit_coupling_included": true, "bare_ionisation_energy_eV": 5.33, "bare_electron_affinity_eV": 2.94}, "film": {"formula": "La2O3", "space_group": "P-3m1", "lattice_lengths_A": [3.924, 3.924, 6.077], "face": "(0001)", "cells_in_the_ending": 1, "outer_planes_before_relaxing": "O, La at 0.7 Å, O at 2.1 Å", "on_the_relaxed_bare_face": "each element's outermost atom lies at a depth of 0.0 Å for O and 0.6 Å for La", "note": "The lattice lengths are the unstrained crystal's, and the bare levels the strained film's.", "hse06_gap_eV": 5.27, "r2scan_rvv10_gap_without_spin_orbit_coupling_eV": 4.18, "spin_orbit_coupling_included": true, "bare_ionisation_energy_eV": 6.27, "bare_electron_affinity_eV": 1.0}, "fit": "6 cells of La₂O₃(0001) on 5 of AgLaOS(001), with [11-20] along [100], in 82.1 Å² and 170 atoms; the film is strained by +3.3% and −0.6% in the plane and −1.6% along its normal", "values": {"valence_offset_eV": -1.62, "conduction_offset_eV": 1.26, "work_of_separation_J_per_m2": 0.79, "shortest_distance_across_A": 2.25, "interface_dipole_eV": -0.68, "alignment": "straddling (type I), with the lower conduction edge in AgLaOS and the higher valence edge in AgLaOS"}, "standard_errors": {}, "definitions": {"valence_offset_eV": "The film's valence edge less the substrate's.", "conduction_offset_eV": "The film's conduction edge less the substrate's.", "work_of_separation_J_per_m2": "The energy to part the interface into two relaxed slabs, with the film still strained.", "shortest_distance_across_A": "The shortest distance between an atom of the substrate and one of the film.", "interface_dipole_eV": "How far joining raises the film's levels against the substrate's, from where a common vacuum level puts them."}, "search": ["the learned potential PET-MAD, with D3's dispersion, relaxed 32 placings, and has a work of separation of 0.86 J/m² for this one", "AgLaOS ends, before relaxing and in one cell of its face, in Ag, S at 1.7 Å (the cut goes through a plane of Ag₂, and leaves it partly filled, with Ag)", "La₂O₃ ends, before relaxing and in one cell of its face, in O, La at 0.7 Å, O at 2.1 Å"], "other_endings": [], "bonding": "shortest distance across 2.25 Å (O–Ag, the film's atom first); contacts within 1.17 times their covalent radii and 0.7 Å of both atoms' shortest: O–Ag 6.1 per nm² at 2.25–2.39 Å, La–S 1.2 per nm² at 3.09 Å", "structure": {"cell_A": [[4.052, 0.0, 0.0], [0.0, 20.261, 0.0], [0.0, 0.0, 50.4]], "symbols": "Ag S La O O La S Ag Ag S La O O La S Ag Ag S La O O La S Ag Ag S La O O La S Ag Ag S La O O La S Ag Ag S La O O La S Ag Ag S La O O La S Ag Ag S La O O La S Ag Ag S La O O La S Ag Ag S La O O La S Ag O La O La O O La O La O O La O La O O La O La O O La O La O O La O La O O La O La O O La O La O O La O La O O La O La O O La O La O O La O La O O La O La O O La O La O O La O La O O La O La O O La O La O O La O La O", "substrate_atoms": 80, "positions_from_the_learned_potential_A": [[0.0, 20.26, 7.46], [4.04, 2.02, 8.67], [2.02, 20.26, 10.32], [4.05, 20.26, 11.51], [2.03, 2.03, 11.53], [0.0, 2.03, 12.76], [2.03, 0.0, 14.3], [0.0, 0.0, 16.04], [2.03, 2.03, 16.04], [0.0, 2.03, 17.77], [2.03, 0.0, 19.31], [4.05, 20.25, 20.49], [2.04, 2.05, 20.55], [0.01, 1.99, 21.74], [1.94, 0.08, 23.27], [2.66, 1.88, 24.66], [0.0, 4.05, 7.46], [4.04, 6.07, 8.67], [2.02, 4.05, 10.32], [4.05, 4.05, 11.51], [2.03, 6.08, 11.53], [0.0, 6.08, 12.76], [2.03, 4.05, 14.3], [0.0, 4.05, 16.04], [2.03, 6.08, 16.04], [0.0, 6.08, 17.77], [2.03, 4.05, 19.31], [0.0, 4.06, 20.56], [2.0, 6.08, 20.54], [3.99, 6.13, 21.76], [3.68, 4.09, 24.05], [1.71, 5.63, 24.48], [0.0, 8.1, 7.46], [4.04, 10.12, 8.67], [2.02, 8.1, 10.32], [4.05, 8.1, 11.51], [2.03, 10.13, 11.53], [0.0, 10.13, 12.76], [2.03, 8.1, 14.3], [0.0, 8.1, 16.04], [2.03, 10.13, 16.04], [0.0, 10.13, 17.77], [2.03, 8.1, 19.31], [4.04, 8.13, 20.51], [2.05, 10.14, 20.59], [0.04, 10.14, 21.77], [1.72, 7.87, 23.42], [2.42, 9.9, 24.59], [0.0, 12.15, 7.46], [4.04, 14.18, 8.67], [2.02, 12.16, 10.32], [4.05, 12.16, 11.51], [2.03, 14.18, 11.53], [0.0, 14.18, 12.76], [2.03, 12.16, 14.3], [0.0, 12.16, 16.04], [2.03, 14.18, 16.04], [0.0, 14.18, 17.77], [2.03, 12.16, 19.31], [0.04, 12.15, 20.55], [2.05, 14.17, 20.57], [0.04, 14.19, 21.77], [2.47, 12.14, 23.62], [2.73, 14.27, 24.79], [0.0, 16.2, 7.46], [4.04, 18.23, 8.67], [2.02, 16.21, 10.32], [4.05, 16.21, 11.51], [2.03, 18.23, 11.53], [0.0, 18.23, 12.76], [2.03, 16.21, 14.3], [0.0, 16.21, 16.04], [2.03, 18.23, 16.04], [0.0, 18.23, 17.77], [2.03, 16.21, 19.31], [0.0, 16.2, 20.51], [2.01, 18.23, 20.53], [4.02, 18.22, 21.75], [1.98, 16.23, 23.33], [1.62, 18.23, 24.63], [1.15, 0.66, 42.94], [3.17, 1.74, 42.34], [1.15, 2.98, 40.82], [1.15, 0.79, 39.35], [3.17, 1.87, 38.7], [1.15, 0.8, 36.93], [3.17, 1.88, 36.3], [1.14, 3.04, 34.83], [1.15, 0.82, 33.37], [3.17, 1.9, 32.73], [1.13, 0.82, 30.92], [3.17, 1.96, 30.3], [0.93, 3.03, 28.84], [1.05, 0.85, 27.42], [3.09, 1.94, 26.86], [3.18, 17.54, 42.94], [1.15, 18.62, 42.34], [3.18, 19.87, 40.82], [3.17, 17.68, 39.35], [1.15, 18.76, 38.7], [3.17, 17.69, 36.93], [1.15, 18.77, 36.3], [3.17, 19.92, 34.83], [3.17, 17.7, 33.37], [1.14, 18.78, 32.73], [3.16, 17.71, 30.96], [1.13, 18.79, 30.35], [3.22, 19.88, 28.79], [3.2, 17.74, 27.42], [1.15, 18.82, 26.73], [1.15, 14.16, 42.94], [3.17, 15.25, 42.34], [1.15, 16.49, 40.82], [1.15, 14.3, 39.35], [3.17, 15.38, 38.7], [1.15, 14.31, 36.93], [3.17, 15.39, 36.3], [1.14, 16.54, 34.83], [1.15, 14.33, 33.37], [3.17, 15.41, 32.73], [1.14, 14.33, 30.97], [3.16, 15.39, 30.37], [1.09, 16.62, 28.81], [1.08, 14.44, 27.49], [3.13, 15.45, 26.72], [3.18, 10.79, 42.94], [1.15, 11.87, 42.34], [3.18, 13.11, 40.82], [3.17, 10.92, 39.35], [1.15, 12.0, 38.7], [3.17, 10.93, 36.93], [1.15, 12.01, 36.3], [3.17, 13.17, 34.83], [3.17, 10.95, 33.37], [1.14, 12.03, 32.73], [3.17, 10.96, 30.93], [1.14, 12.03, 30.32], [3.17, 13.32, 28.93], [3.16, 11.17, 27.4], [1.12, 12.2, 27.03], [1.15, 7.41, 42.94], [3.17, 8.49, 42.34], [1.15, 9.74, 40.82], [1.15, 7.55, 39.35], [3.17, 8.63, 38.7], [1.15, 7.56, 36.93], [3.17, 8.64, 36.3], [1.14, 9.79, 34.83], [1.15, 7.57, 33.37], [3.17, 8.65, 32.73], [1.21, 7.56, 30.98], [3.23, 8.63, 30.3], [1.09, 9.77, 28.82], [1.08, 7.82, 27.19], [3.13, 8.96, 26.6], [3.18, 4.03, 42.94], [1.15, 5.12, 42.34], [3.18, 6.36, 40.82], [3.17, 4.17, 39.35], [1.15, 5.25, 38.7], [3.17, 4.18, 36.93], [1.15, 5.26, 36.3], [3.17, 6.41, 34.83], [3.17, 4.2, 33.37], [1.14, 5.28, 32.73], [3.15, 4.24, 30.93], [1.1, 5.31, 30.27], [3.53, 6.62, 28.75], [3.49, 4.32, 27.12], [1.45, 5.46, 26.82]], "relaxed_positions_A": [[0.0, 20.26, 7.46], [4.04, 2.02, 8.67], [2.02, 20.26, 10.32], [4.05, 20.26, 11.51], [2.03, 2.03, 11.53], [0.0, 2.03, 12.76], [2.03, 0.0, 14.3], [0.0, 0.0, 16.04], [2.03, 2.03, 16.04], [0.0, 2.03, 17.77], [2.03, 0.0, 19.31], [4.04, 20.25, 20.5], [2.03, 2.05, 20.55], [0.01, 1.98, 21.75], [1.92, 0.09, 23.33], [2.64, 1.92, 24.66], [0.0, 4.05, 7.46], [4.04, 6.07, 8.67], [2.02, 4.05, 10.32], [4.05, 4.05, 11.51], [2.03, 6.08, 11.53], [0.0, 6.08, 12.76], [2.03, 4.05, 14.3], [0.0, 4.05, 16.04], [2.03, 6.08, 16.04], [0.0, 6.08, 17.77], [2.03, 4.05, 19.31], [-0.01, 4.05, 20.58], [1.99, 6.07, 20.55], [3.98, 6.13, 21.77], [3.77, 4.08, 24.13], [1.8, 5.61, 24.53], [0.0, 8.1, 7.46], [4.04, 10.12, 8.67], [2.02, 8.1, 10.32], [4.05, 8.1, 11.51], [2.03, 10.13, 11.53], [0.0, 10.13, 12.76], [2.03, 8.1, 14.3], [0.0, 8.1, 16.04], [2.03, 10.13, 16.04], [0.0, 10.13, 17.77], [2.03, 8.1, 19.31], [4.04, 8.13, 20.51], [2.05, 10.14, 20.59], [0.05, 10.14, 21.79], [1.73, 7.85, 23.47], [2.42, 9.88, 24.59], [0.0, 12.15, 7.46], [4.04, 14.18, 8.67], [2.02, 12.16, 10.32], [4.05, 12.16, 11.51], [2.03, 14.18, 11.53], [0.0, 14.18, 12.76], [2.03, 12.16, 14.3], [0.0, 12.16, 16.04], [2.03, 14.18, 16.04], [0.0, 14.18, 17.77], [2.03, 12.16, 19.31], [0.04, 12.15, 20.55], [2.05, 14.16, 20.57], [0.04, 14.19, 21.78], [2.53, 12.13, 23.7], [2.77, 14.29, 24.8], [0.0, 16.2, 7.46], [4.04, 18.23, 8.67], [2.02, 16.21, 10.32], [4.05, 16.21, 11.51], [2.03, 18.23, 11.53], [0.0, 18.23, 12.76], [2.03, 16.21, 14.3], [0.0, 16.21, 16.04], [2.03, 18.23, 16.04], [0.0, 18.23, 17.77], [2.03, 16.21, 19.31], [-0.0, 16.2, 20.51], [2.0, 18.23, 20.54], [4.01, 18.22, 21.77], [1.96, 16.22, 23.36], [1.61, 18.24, 24.64], [1.16, 0.66, 42.91], [3.19, 1.74, 42.31], [1.16, 2.99, 40.79], [1.16, 0.79, 39.32], [3.18, 1.88, 38.67], [1.16, 0.8, 36.91], [3.19, 1.89, 36.27], [1.16, 3.04, 34.8], [1.16, 0.82, 33.34], [3.18, 1.9, 32.7], [1.14, 0.83, 30.89], [3.18, 1.97, 30.26], [1.02, 3.05, 28.83], [1.1, 0.85, 27.39], [3.12, 1.95, 26.89], [3.19, 17.54, 42.91], [1.16, 18.63, 42.31], [3.19, 19.87, 40.79], [3.18, 17.68, 39.32], [1.16, 18.76, 38.67], [3.19, 17.69, 36.91], [1.16, 18.77, 36.27], [3.18, 19.92, 34.8], [3.19, 17.71, 33.34], [1.16, 18.79, 32.7], [3.17, 17.72, 30.93], [1.15, 18.81, 30.31], [3.19, 19.89, 28.78], [3.2, 17.74, 27.4], [1.15, 18.83, 26.75], [1.16, 14.17, 42.91], [3.19, 15.25, 42.31], [1.16, 16.49, 40.79], [1.16, 14.3, 39.32], [3.18, 15.38, 38.67], [1.16, 14.31, 36.91], [3.19, 15.39, 36.27], [1.16, 16.55, 34.8], [1.16, 14.33, 33.34], [3.18, 15.41, 32.7], [1.15, 14.34, 30.94], [3.17, 15.4, 30.33], [1.11, 16.61, 28.8], [1.09, 14.44, 27.46], [3.14, 15.47, 26.74], [3.19, 10.79, 42.91], [1.16, 11.87, 42.31], [3.19, 13.12, 40.79], [3.18, 10.92, 39.32], [1.16, 12.01, 38.67], [3.19, 10.93, 36.91], [1.16, 12.02, 36.27], [3.18, 13.17, 34.8], [3.19, 10.95, 33.34], [1.16, 12.03, 32.7], [3.19, 10.97, 30.88], [1.16, 12.05, 30.28], [3.17, 13.34, 28.92], [3.16, 11.13, 27.39], [1.13, 12.18, 27.13], [1.16, 7.41, 42.91], [3.19, 8.5, 42.31], [1.16, 9.74, 40.79], [1.16, 7.55, 39.32], [3.18, 8.63, 38.67], [1.16, 7.56, 36.91], [3.19, 8.64, 36.27], [1.16, 9.79, 34.8], [1.16, 7.58, 33.34], [3.18, 8.66, 32.7], [1.2, 7.56, 30.95], [3.23, 8.63, 30.26], [1.16, 9.72, 28.8], [1.13, 7.8, 27.18], [3.16, 8.92, 26.61], [3.19, 4.04, 42.91], [1.16, 5.12, 42.31], [3.19, 6.36, 40.79], [3.18, 4.17, 39.32], [1.16, 5.25, 38.67], [3.19, 4.18, 36.91], [1.16, 5.26, 36.27], [3.18, 6.42, 34.8], [3.19, 4.2, 33.34], [1.16, 5.28, 32.7], [3.18, 4.23, 30.89], [1.14, 5.32, 30.23], [3.43, 6.59, 28.77], [3.43, 4.32, 27.19], [1.4, 5.45, 26.88]], "largest_force_eV_per_A": 0.07}, "notes_on_the_results": {"warnings": ["AgLaOS's bare levels, and so the dipole, are those of its partly filled plane, and may be far from a real surface's. So may the line-up, where the crystals hardly bond.", "The joined cell has rearranged, moving an atom of S in AgLaOS by 1.9 Å, and another search could end elsewhere.", "Alone, the slab of AgLaOS has rearranged, moving an atom of S by 2.2 Å, much as in the joined cell. Its bare levels are that slab's, and the work is measured against it."]}, "run_times": ["structure search with the learned potential PET-MAD and D3 (170 atoms): 282 s on 16 vCPUs (AMD EPYC).", "r²SCAN+rVV10 potentials and edges of a bulk crystal in our DFT code, 2 runs (5 to 8 atoms): 6 to 13 s each on 16 vCPUs (AMD EPYC, Intel Xeon).", "HSE06 band edges of a bulk crystal in our DFT code, 2 runs (5 to 8 atoms): 7 to 17 s each on 16 vCPUs (AMD EPYC, Intel Xeon).", "r²SCAN+rVV10 relaxation of a slab in our DFT code, 3 runs (80 to 170 atoms): 130 to 1,390 s each on 16 vCPUs (Intel Xeon).", "r²SCAN+rVV10 single point of a slab in our DFT code, 3 runs (80 to 170 atoms): 45 to 631 s each on 16 vCPUs (Intel Xeon)."]}